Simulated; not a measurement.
{"reaction": "Ru(acac)2(CO) + SiH3OH → RuH(OSiH3)(acac)2(CO)", "site": "SiH3OH stands for a lone silanol, in its smallest model. The surface is silica.", "fragment": "Ru(acac)2(CO) is a fragment of the precursor Ru(acac)2(CO)2, and the cost of making it is left out.", "what": "Oxidative addition. It breaks H–O, and makes Ru–H and Ru–O.", "abbreviations": {"acac": "acetylacetonate, C5H7O2"}, "about": "In area-selective deposition, unwanted growth often starts at a few sites or flaws of the surface that should stay bare. This is one first reaction at such a site, of a precursor, a fragment of one, an inhibitor, a co-reactant or a by-product. The second reactant is a small molecule that stands for one site of a surface, and its other groups only cap the bonds that would go on into the solid. It's free in the gas, so it lacks the solid's stiffness, crowding and neighbouring sites, and a cap that bends round and binds can set a value or a trend. Each molecule is taken as a monomer, though some dimerise, as many of Al's do. The entropies and rates are those of two free molecules, so they don't give a chance of sticking to a surface. The reaction was listed by rule, so the same pair may react faster in another way, and its molecules may never have been made. A complex may be held by a cap, and needn't be the lowest. Formulas show which atoms were joined at the start, and no multiple bonds.", "method": {"program": "PySCF 2.15.1, in Gaussian basis sets with density fitting. Elements beyond Kr have scalar-relativistic core potentials, and lighter ones no relativity.", "search": "The learned potential OrbMol-v2 searched each molecule's shapes, conformers and spins. It sought the path from random guesses with the bonds half made, and by drawing the free molecules together, and followed each saddle down on both sides. Isomers of one complex are taken to interconvert freely.", "structures": "The lowest few forms of each molecule and the lowest path's saddles were relaxed in ωB97X-D3(BJ), in def2-TZVP with def2-SVP on C and H. So were that path's intermediates, and the reactants' complex and the deepest one where the potential binds them by over 34 kJ/mol, in one whole spin. That functional also gave the harmonic vibrations (by finite differences), the dipoles, the Mayer bond orders and the Hirshfeld charges, whose free atoms are spherical, spin-restricted Hartree–Fock ones.", "energies": "Single points on those structures in def2-TZVPD, with no counterpoise correction. ωB97M-V is the main method, and each molecule has the spin that is lowest in it. Open shells are unrestricted, and so is a singlet saddle, pair's complex or molecule with a partly filled d shell, where ωB97X-D3(BJ) finds that lower. Those states were tested for stability only in that functional, from which the others start. The d⁰ molecules of Cr, Ru and Os were tested too, unless a doubt says otherwise, but are taken as open shells only where all four functionals prefer that by 8 kJ/mol or more, since exact exchange favours it. Other singlet molecules are restricted and untested. r²SCAN has no exact exchange, and usually puts barriers too low. Spin–orbit coupling is left out, but for the levels of free O, OH and halogen atoms, which are from separate first-order PBE0 runs in our DFT code.", "thermal_terms": "Ideal gases at 1 bar, of rigid rotors with unscaled harmonic vibrations, each in one conformer. The entropy of modes under about 100 cm⁻¹ is damped by Grimme's formula. All the methods share these terms.", "rates": "Transition-state theory from the free reactants over each saddle, with Eckart's tunnelling. That is in series with their meeting, as hard spheres 5 Å across, and with the products' parting, by detailed balance with such a meeting (or for a single product, with its falling apart at kT/h). They're forward rates, in the limit of high pressure, with any complex in a steady state. An error of 10 kJ/mol changes one eightfold at 300 °C. The shared entropies' error can be tenfold too, and isn't in the spread."}, "known_errors": ["Against measurements on small molecules, ωB97M-V missed three of our five marks. Its reaction enthalpies are off by 7 kJ/mol on average (8%) in 27 cases with no transition metal, which passed, and by 20 (24%) in 14 with one, which missed. Its 16 rates of abstraction are off threefold on average, which passed. Its 12 other rates are off twentyfold, and their changes between like cases by 106%, which missed. The worst are its only two of transition metals: Ti(NMe2)4 with NH3 is ten million times too slow, for no known reason, and Fe(CO)4 with H2, which changes spin, 20,000 times too fast. Its 20 activation energies are off by 7 kJ/mol (42%), which missed. In that order CCSD(T), which lacks that Ti case, is off by 6%, 16%, elevenfold, eightfold and 21%. Four more cases have no calculated rate. Nearly all the rates are of silanes and germanes, and none is of Mo, W, Ru, Rh or Ir, nor of an exchange between centres, a silylation, an addition to an oxo or a transfer of O.", "In 47 random cases with a rate, most of them small, a separate search from other random starts gave one over ten times higher in 1 (2%), by 300,000 times, and over ten times lower in 2.", "DFT refines only the potential's lowest saddle for a stage, unless that fails. ", "No site's model was checked against a measurement on a surface. So a small difference between two sites may be chance."], "molecules": {"Ru(acac)2(CO)": {"spin": "singlet", "charges_e": ["Ru +0.49"], "dipole_D": 1.75, "symmetry_number": 2}, "SiH3OH": {"spin": "singlet", "reacting_bonds": ["H–O 0.96 Å, order 0.94"], "dipole_D": 1.35, "symmetry_number": 1}, "RuH(OSiH3)(acac)2(CO)": {"spin": "singlet", "reacting_bonds": ["Ru–H 1.62 Å, order 0.58", "Ru–O 1.94 Å, order 0.67"], "charges_e": ["Ru +0.58"], "dipole_D": 1.74, "symmetry_number": 1}}, "the_parted_bond_in_the_product": "H–O 3.44 Å, order 0.03", "reaction_enthalpy_at_298_K_kJ_mol": {"ωB97M-V": 93.2, "PW6B95-D3(BJ)": 94.1, "PBE0-D3(BJ)": 88.3, "r²SCAN-D4": 52.6, "range": "41.5 kJ/mol, 51% of their mean size", "signs": "agree"}, "of_which_zero_point_kJ_mol": 0.7, "reaction_entropy_at_298_K_J_mol_K": -181.5, "ωB97M-V_reaction_free_energy_at_1_bar_kJ_mol": {"100 °C": 161.6, "200 °C": 180.5, "300 °C": 199.4, "400 °C": 218.2}, "paths": [{"whole_spin": "singlet", "tries": 368, "path": "The lowest found. A lower one may exist.", "another_search": "Those tries were in two searches, of which the other found no path.", "stages": [{"saddle_between": "the reactants' complex and the product, by descents on the potential, whose saddle is like this one", "imaginary_mode_cm-1": "260i", "enthalpy_over_the_free_reactants_at_298_K_kJ_mol": {"ωB97M-V": 118.6, "PW6B95-D3(BJ)": 121.4, "PBE0-D3(BJ)": 116.7, "r²SCAN-D4": 81.9, "range": "39.5 kJ/mol, 36% of their mean size", "signs": "agree"}, "of_which_zero_point_kJ_mol": -1.5, "entropy_at_298_K_J_mol_K": -185.5, "parting": ["H–O 2.67 Å, order 0.00"], "forming": ["Ru–H 1.62 Å, order 0.57", "Ru–O 2.00 Å, order 0.74"], "other_bonds_between_the_two": ["C–H 1.39 Å, order 0.36"], "charge_on_the_first_reactants_atoms_e": 0.41, "structure_Å": "Ru 0.00 0.00 0.00; C 1.72 -2.41 3.07; H 2.09 -1.62 3.74; H 2.40 -3.27 3.10; H 0.72 -2.71 3.45; C 1.54 -1.85 1.69; O 0.85 -0.78 1.63; C 2.13 -2.48 0.59; H 2.71 -3.39 0.76; C 2.12 -1.94 -0.71; C 2.93 -2.59 -1.80; H 2.24 -2.97 -2.57; H 3.55 -3.41 -1.43; H 3.57 -1.83 -2.28; O 1.50 -0.89 -1.08; C -2.16 1.73 3.25; H -3.15 1.81 2.78; H -1.99 2.61 3.89; H -2.16 0.82 3.86; C -1.11 1.59 2.18; O -1.33 0.61 1.39; C -0.04 2.49 2.12; H -0.04 3.28 2.88; C 1.04 2.48 1.21; C 2.11 3.54 1.33; H 1.88 4.29 2.10; H 2.23 4.03 0.36; H 3.07 3.05 1.57; O 1.23 1.64 0.29; C -0.42 0.43 -1.75; O -0.58 0.59 -2.87; O -1.03 -1.71 -0.19; H -1.16 0.91 -0.67; Si -2.17 -2.22 0.83; H -2.53 -3.62 0.46; H -1.74 -2.24 2.26; H -3.43 -1.41 0.78"}], "lowest_complexes_found": [{"what": "the reactants' complex", "enthalpy_over_the_free_reactants_at_298_K_kJ_mol": {"ωB97M-V": -100.9, "PW6B95-D3(BJ)": -91.8, "PBE0-D3(BJ)": -95.3, "r²SCAN-D4": -108.3, "range": "16.5 kJ/mol, 17% of their mean size", "signs": "agree"}, "entropy_at_298_K_J_mol_K": -181.4, "parting": ["H–O 0.97 Å, order 0.92"], "forming": ["Ru–H 3.16 Å, order 0.00", "Ru–O 3.30 Å, order 0.00"], "other_bonds_between_the_two": ["Ru–Si 2.52 Å, order 0.53", "Ru–H 1.65 Å, order 0.45"], "charge_on_the_first_reactants_atoms_e": 0.03}]}], "rates": {"°C": [100, 200, 300, 400], "log10_rate_constant_cm3_per_molecule_and_s": {"ωB97M-V": [-32.7, -29.1, -26.6, -24.9], "PW6B95-D3(BJ)": [-33.1, -29.4, -26.9, -25.1], "PBE0-D3(BJ)": [-32.5, -28.9, -26.5, -24.8], "r²SCAN-D4": [-27.6, -25.0, -23.3, -22.1], "range": [5.5, 4.4, 3.6, 3.0]}, "ωB97M-V_log10_chance_per_collision": [-23.3, -19.6, -17.3, -15.6], "ωB97M-V_limited_at_300_°C_by": "a saddle", "ωB97M-V_tunnelling_factor_at_the_highest_saddle": [1.0, 1.0, 1.0, 1.0]}, "doubts": ["Some of these results are doubtful; see the notes after them."], "notes_on_the_results": {"doubts": ["In the product the new H bridges the metal and a ligand's carbon (C–H 1.42 Å, order 0.35), so it's no plain hydride.", "In ωB97X-D3(BJ) RuH(OSiH3)(acac)2(CO) has a singlet form at least 173 kJ/mol lower, in which a new H–O bond has formed and a ligand has left the Ru, so it may not last.", "The product's values are for its lowest isomer, whose new ligands are 150° apart. The path may end in a higher isomer that has them side by side, and no way between the two was sought."]}, "run_times": ["search over shapes, conformers and spins, with the learned potential OrbMol-v2, 2 runs (31 to 37 atoms): 160 to 330 s each on 16 vCPUs (AMD EPYC).", "ωB97X-D3(BJ) relaxations and vibrations, and single points in four functionals, in PySCF (31 atoms): 7,491 s on 16 vCPUs (Intel Xeon).", "search over shapes, conformers and spins, with the learned potential OrbMol-v2 (6 atoms): 14 s on 4 vCPUs (AMD EPYC).", "ωB97X-D3(BJ) relaxations and vibrations, and single points in four functionals, in PySCF (6 atoms): 55 s on 4 vCPUs (AMD EPYC).", "ωB97X-D3(BJ) relaxations and vibrations, and single points in four functionals, in PySCF (37 atoms): 11,025 s on 32 vCPUs (AMD EPYC).", "search for a reaction's path, with the learned potential OrbMol-v2, 3 runs (37 atoms): 2,090 to 3,293 s each on 16 vCPUs (AMD EPYC).", "ωB97X-D3(BJ) relaxation of a complex, its vibrations, and single points in four functionals, in PySCF, 2 runs (37 atoms): 10,329 to 15,318 s each on 32 vCPUs (AMD EPYC).", "ωB97X-D3(BJ) saddle search and vibrations, and single points in four functionals, in PySCF (37 atoms): 8,048 s on 32 vCPUs (AMD EPYC)."]}